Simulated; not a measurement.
{"material": "C2/c V₂Se₉(110) on I-4 Hg₂GeSe₄(001)", "family": "junctions of semiconductors and insulators", "design": {"substrate": "Hg2GeSe4", "film": "V2Se9", "fit": 1}, "method": "One abrupt interface between two stoichiometric slabs in vacuum, at 0 K, with the film strained to the substrate. Indices are on the axes of each space group's standard setting. Each crystal was relaxed beforehand in r²SCAN+rVV10 in VASP. The learned potential PET-MAD ranked its faces and endings, and with D3 chose the arrangement, and but for magnetic metals and some other magnets set the film's thinning and inner displacements and each slab's far face, which DFT holds as they are. r²SCAN+rVV10 in our DFT code (PAW, 480 eV, dipole correction) relaxed up to 6 Å on each side of the interface, and the same atoms of each slab alone, for up to three pairs of endings. The values are those of the pair with the highest work of separation less the cost of its two cuts, which is the potential's less what the bare slabs gain in DFT. Band edges are those of the unstrained bulk crystals in HSE06, plus any spin–orbit shift from r²SCAN in VASP, lined up by the atoms' potentials in each slab's middle, and followed to the interface along any field there.", "check_against_measurements": {"summary": "The valence offsets were compared with published measurements on 103 pairs, whatever face was measured, and the conduction offsets on 40, many of them derived from measured gaps. They were 0.91 and 0.93 eV off (root mean square). Half of the valence offsets were within 0.38 eV, but 19 missed by over 1 eV, and the worst by 3.9 eV. Sorted afterwards, those with a face that is said to be made neutral by a partly filled plane, or with a warning of a field, did no better than predicting no change, and those with a gap of over 6 eV were about 1.2 eV off. The work and the dipole are unchecked. About a fifth of the library was added after this comparison: most of its magnets, ordered alloys and semimetals, every crystal of over 24 atoms, and those with Pr, Nd or a noble gas.", "properties": {"valence offset": {"bar": "missed, with a mean error in a change of 0.92 eV, against a bar of 0.35 and 1.76 for predicting no change", "least_change_taken_as_resolved": "0.95 eV"}, "conduction offset": {"bar": "missed, with a mean error in a change of 0.70 eV, against a bar of 0.35 and 1.42 for predicting no change", "least_change_taken_as_resolved": "0.95 eV"}}}, "known_limit": "Our DFT code often warns that a k-mesh, which is shifted off Γ, lacks the crystal's symmetry. For 107 bulk crystals with that warning, the HSE06 gaps were within 0.1 eV of VASP's. Its effect on the slabs is untested.", "warnings": ["Nothing tests how far the two crystals would react in time, or whether this interface could be grown. Other faces, endings or oxygen contents can give very different values."], "caution": "Some of these results are doubtful; see the notes after them.", "substrate": {"formula": "Hg2GeSe4", "space_group": "I-4", "lattice_lengths_A": [5.728, 5.728, 11.331], "face": "(001)", "cells_in_the_ending": 2, "outer_planes_before_relaxing": "Hg, Se₄ at 1.3 Å, Hg₂Ge₂ at 2.8 Å", "on_the_relaxed_bare_face": "each element's outermost atom lies at a depth of 0.0 Å for Hg, 0.1 Å for Se and 1.6 Å for Ge", "hse06_gap_eV": 1.12, "r2scan_rvv10_gap_without_spin_orbit_coupling_eV": 0.77, "spin_orbit_coupling_included": true, "bare_ionisation_energy_eV": 5.75, "bare_electron_affinity_eV": 4.63}, "film": {"formula": "V2Se9", "space_group": "C2/c", "lattice_lengths_A": [10.542, 12.554, 8.15], "face": "(110)", "cells_in_the_ending": 1, "outer_planes_before_relaxing": "Se, Se at 0.7 Å, VSe at 1.1 Å, Se₄ at 2.4 Å (the cut goes through a plane of Se₂, and leaves it partly filled, with Se)", "on_the_relaxed_bare_face": "each element's outermost atom lies at a depth of 0.0 Å for Se and 1.8 Å for V", "note": "The lattice lengths are the unstrained crystal's, and the bare levels the strained film's.", "hse06_gap_eV": 1.53, "r2scan_rvv10_gap_without_spin_orbit_coupling_eV": 0.8, "spin_orbit_coupling_included": true, "bare_ionisation_energy_eV": 5.73, "bare_electron_affinity_eV": 4.2}, "fit": "2 cells of V₂Se₉(110) on 4 of Hg₂GeSe₄(001), with [1-1-2] along [010], in 131.2 Å² and 244 atoms; the film is strained by +2.7% and −4.1% in the plane and +0.2% along its normal", "values": {"valence_offset_eV": -0.15, "conduction_offset_eV": 0.26, "work_of_separation_J_per_m2": 0.26, "shortest_distance_across_A": 2.8, "interface_dipole_eV": -0.17, "alignment": "straddling (type I), with the lower conduction edge in Hg₂GeSe₄ and the higher valence edge in Hg₂GeSe₄"}, "standard_errors": {}, "definitions": {"valence_offset_eV": "The film's valence edge less the substrate's.", "conduction_offset_eV": "The film's conduction edge less the substrate's.", "work_of_separation_J_per_m2": "The energy to part the interface into two relaxed slabs, with the film still strained.", "shortest_distance_across_A": "The shortest distance between an atom of the substrate and one of the film.", "interface_dipole_eV": "How far joining raises the film's levels against the substrate's, from where a common vacuum level puts them."}, "search": ["the learned potential PET-MAD, with D3's dispersion, relaxed 32 placings, and has a work of separation of 0.29 J/m² for this one", "Hg₂GeSe₄(001) is made neutral by a partly filled outer plane, and ends, before relaxing and in 2 cells of its face, in Hg, Se₄ at 1.3 Å, Hg₂Ge₂ at 2.8 Å", "V₂Se₉ ends, before relaxing and in one cell of its face, in Se, Se at 0.7 Å, VSe at 1.1 Å, Se₄ at 2.4 Å (the cut goes through a plane of Se₂, and leaves it partly filled, with Se)"], "other_endings": [], "bonding": "shortest distance across 2.80 Å (Se–Hg, the film's atom first); contacts within 1.17 times their covalent radii and 0.7 Å of both atoms' shortest: Se–Hg 0.8 per nm² at 2.80 Å", "structure": {"cell_A": [[0.0, 11.456, 0.0], [-11.456, 0.0, 0.0], [0.0, 0.0, 60.48]], "symbols": "Hg Se Se Se Se Hg Ge Hg Ge Se Se Se Se Hg Hg Se Se Se Se Hg Ge Hg Ge Se Se Se Se Hg Hg Se Se Se Se Hg Ge Hg Ge Se Se Se Se Hg Hg Se Se Se Se Hg Ge Hg Ge Se Se Se Se Hg Hg Se Se Se Se Hg Ge Hg Ge Se Se Se Se Hg Hg Se Se Se Se Hg Ge Hg Ge Se Se Se Se Hg Hg Se Se Se Se Hg Ge Hg Ge Se Se Se Se Hg Hg Se Se Se Se Hg Ge Hg Ge Se Se Se Se Hg Se Se V Se Se Se Se Se V Se Se Se Se V Se Se Se Se Se V Se Se Se Se V Se Se Se Se Se V Se Se Se Se V Se Se Se Se Se V Se Se Se Se V Se Se Se Se Se V Se Se Se Se V Se Se Se Se Se V Se Se Se Se V Se Se Se Se Se V Se Se Se Se V Se Se Se Se Se V Se Se Se Se V Se Se Se Se Se V Se Se Se Se V Se Se Se Se Se V Se Se Se Se V Se Se Se Se Se V Se Se Se Se V Se Se Se Se Se V Se Se", "substrate_atoms": 112, "positions_from_the_learned_potential_A": [[-2.87, 5.73, 7.03], [-1.01, 4.12, 7.28], [-10.27, 1.37, 7.15], [-6.92, 4.37, 7.15], [-4.73, 1.61, 7.28], [-8.59, 2.87, 8.51], [-11.28, 5.75, 8.72], [-2.87, 2.87, 9.02], [-5.91, 5.71, 8.71], [-9.91, 4.57, 10.23], [-1.43, 1.02, 10.23], [-4.31, 4.71, 10.23], [-7.27, 1.16, 10.24], [-0.0, 2.86, 11.57], [-5.73, 2.86, 11.57], [-9.68, 1.37, 12.91], [-7.5, 4.36, 12.91], [-3.95, 1.37, 12.91], [-1.78, 4.36, 12.91], [-5.73, 5.73, 14.4], [-8.59, 2.86, 14.4], [-0.0, 5.73, 14.4], [-2.86, 2.86, 14.4], [-7.1, 1.78, 15.9], [-10.09, 3.95, 15.9], [-1.37, 1.78, 15.9], [-4.36, 3.95, 15.9], [-8.59, 5.73, 17.23], [-2.86, 5.73, 17.23], [-6.82, 4.23, 18.57], [-4.64, 1.5, 18.57], [-1.09, 4.23, 18.57], [-10.37, 1.5, 18.57], [-2.86, 2.86, 20.07], [-5.73, 5.73, 20.07], [-8.59, 2.86, 20.07], [-0.0, 5.73, 20.07], [-4.23, 4.64, 21.56], [-7.22, 1.09, 21.56], [-9.96, 4.64, 21.56], [-1.5, 1.09, 21.56], [-5.76, 2.89, 22.91], [-11.44, 2.86, 22.88], [-3.92, 1.43, 24.16], [-1.78, 4.26, 24.24], [-9.69, 1.33, 24.2], [-7.47, 4.47, 24.23], [-0.22, 0.11, 25.67], [-2.83, 2.78, 25.83], [-5.42, 11.39, 25.69], [-8.6, 2.89, 25.6], [-1.52, 1.57, 27.34], [-4.19, 3.96, 27.32], [-6.98, 1.96, 27.08], [-10.22, 3.82, 27.17], [-8.39, 11.38, 27.48], [-2.87, 0.0, 7.03], [-1.01, 9.85, 7.28], [-10.27, 7.09, 7.15], [-6.92, 10.1, 7.15], [-4.73, 7.34, 7.28], [-8.59, 8.6, 8.51], [-11.28, 0.02, 8.72], [-2.87, 8.59, 9.02], [-5.91, 11.44, 8.71], [-9.91, 10.3, 10.23], [-1.43, 6.74, 10.23], [-4.31, 10.44, 10.23], [-7.27, 6.89, 10.24], [-0.0, 8.59, 11.57], [-5.73, 8.59, 11.57], [-9.68, 7.1, 12.91], [-7.5, 10.09, 12.91], [-3.95, 7.1, 12.91], [-1.78, 10.09, 12.91], [-5.73, 11.46, 14.4], [-8.59, 8.59, 14.4], [-0.0, 11.46, 14.4], [-2.86, 8.59, 14.4], [-7.1, 7.5, 15.9], [-10.09, 9.68, 15.9], [-1.37, 7.5, 15.9], [-4.36, 9.68, 15.9], [-8.59, 11.46, 17.23], [-2.86, 11.46, 17.23], [-6.82, 9.96, 18.57], [-4.64, 7.22, 18.57], [-1.09, 9.96, 18.57], [-10.37, 7.22, 18.57], [-2.86, 8.59, 20.07], [-5.73, 11.46, 20.07], [-8.59, 8.59, 20.07], [-0.0, 11.46, 20.07], [-4.23, 10.37, 21.56], [-7.22, 6.82, 21.56], [-9.96, 10.37, 21.56], [-1.5, 6.82, 21.56], [-5.72, 8.58, 22.89], [-11.44, 8.58, 22.92], [-3.92, 7.17, 24.22], [-1.8, 10.06, 24.17], [-9.75, 7.0, 24.28], [-7.46, 10.09, 24.24], [-0.4, 5.86, 25.78], [-2.88, 8.67, 25.81], [-5.38, 5.58, 25.72], [-8.58, 8.54, 25.63], [-1.53, 7.55, 27.35], [-4.29, 9.77, 27.31], [-7.02, 7.53, 27.22], [-10.13, 9.62, 27.1], [-8.66, 5.71, 27.53], [-2.24, 1.29, 53.45], [-10.52, 0.75, 52.55], [-1.38, 11.28, 51.73], [-3.73, 11.43, 52.3], [-10.34, 2.53, 51.03], [-11.22, 9.49, 51.31], [-2.42, 4.06, 50.7], [-7.52, 0.55, 50.8], [-9.9, 0.12, 50.17], [-2.05, 9.18, 50.58], [-1.06, 0.92, 49.78], [-11.01, 4.51, 48.59], [-4.31, 1.12, 48.67], [-7.77, 10.98, 48.52], [-10.21, 10.43, 47.96], [-9.56, 1.18, 47.91], [-0.67, 7.36, 47.72], [-1.47, 2.99, 47.59], [-2.39, 10.6, 46.48], [-4.77, 0.04, 46.4], [-1.47, 4.73, 46.01], [-9.7, 3.68, 45.29], [-3.87, 2.12, 45.32], [-0.65, 1.07, 44.6], [-3.07, 0.03, 44.2], [-5.45, 0.93, 44.12], [-0.64, 2.81, 43.02], [-1.45, 9.9, 42.89], [-9.68, 10.37, 42.68], [-9.07, 1.13, 42.74], [-0.03, 0.56, 42.09], [-3.56, 10.41, 41.98], [-2.53, 1.32, 42.0], [-1.07, 5.04, 40.55], [-0.03, 7.41, 40.56], [-9.3, 0.07, 40.46], [-0.25, 10.97, 39.82], [-11.1, 1.72, 39.87], [-7.87, 2.19, 39.66], [-2.95, 3.55, 39.53], [-3.87, 11.16, 38.42], [-0.53, 6.33, 38.34], [-8.68, 11.02, 37.95], [-11.18, 4.24, 37.23], [-11.08, 8.41, 37.26], [-2.13, 1.63, 36.54], [-4.55, 0.6, 36.14], [-6.93, 1.49, 36.06], [-2.21, 3.44, 35.06], [-2.92, 10.49, 34.8], [-11.21, 11.0, 34.67], [-10.61, 1.77, 34.65], [-1.56, 1.19, 34.06], [-10.73, 5.27, 33.86], [-4.06, 1.89, 33.97], [-8.16, 11.42, 33.0], [-1.47, 8.79, 31.74], [-10.88, 0.64, 32.45], [-1.78, 0.22, 31.73], [-1.16, 2.43, 31.95], [-9.54, 2.67, 31.21], [-10.39, 9.64, 31.54], [-5.59, 0.89, 30.2], [-7.86, 0.92, 30.98], [-10.18, 0.08, 30.14], [-1.3, 4.82, 29.37], [-7.97, 7.02, 53.45], [-4.8, 6.48, 52.55], [-7.11, 5.56, 51.73], [-9.46, 5.7, 52.3], [-4.61, 8.26, 51.03], [-5.5, 3.77, 51.31], [-8.15, 9.79, 50.7], [-1.79, 6.28, 50.8], [-4.18, 5.85, 50.17], [-7.78, 3.46, 50.58], [-6.78, 6.65, 49.78], [-5.28, 10.24, 48.59], [-10.04, 6.85, 48.67], [-2.05, 5.25, 48.52], [-4.48, 4.71, 47.96], [-3.83, 6.91, 47.91], [-6.39, 1.63, 47.72], [-7.2, 8.71, 47.59], [-8.12, 4.87, 46.48], [-10.5, 5.77, 46.4], [-7.2, 10.46, 46.01], [-3.97, 9.41, 45.29], [-9.6, 7.85, 45.32], [-6.38, 6.79, 44.6], [-8.79, 5.76, 44.2], [-11.18, 6.65, 44.12], [-6.36, 8.54, 43.02], [-7.17, 4.17, 42.89], [-3.95, 4.64, 42.68], [-3.35, 6.85, 42.74], [-5.75, 6.29, 42.09], [-9.28, 4.68, 41.98], [-8.25, 7.05, 42.0], [-6.8, 10.77, 40.55], [-5.75, 1.68, 40.56], [-3.57, 5.8, 40.46], [-5.98, 5.24, 39.82], [-5.37, 7.45, 39.87], [-2.15, 7.92, 39.66], [-8.68, 9.27, 39.53], [-9.6, 5.43, 38.42], [-6.26, 0.6, 38.34], [-2.95, 5.29, 37.95], [-5.45, 9.97, 37.23], [-5.35, 2.68, 37.26], [-7.86, 7.36, 36.54], [-10.28, 6.32, 36.14], [-1.2, 7.22, 36.06], [-7.93, 9.17, 35.07], [-8.65, 4.76, 34.8], [-5.47, 5.28, 34.64], [-4.85, 7.49, 34.62], [-7.28, 6.91, 34.07], [-4.99, 10.99, 33.85], [-9.78, 7.62, 33.98], [-2.49, 5.64, 32.86], [-7.2, 3.13, 31.87], [-5.13, 6.37, 32.4], [-7.51, 5.96, 31.72], [-6.87, 8.16, 31.98], [-3.8, 8.36, 31.1], [-4.67, 3.91, 31.53], [-11.25, 6.29, 30.32], [-2.14, 6.58, 30.82], [-4.47, 5.75, 30.05], [-6.86, 10.5, 29.66]], "relaxed_positions_A": [[-2.87, 5.73, 7.03], [-1.01, 4.12, 7.28], [-10.27, 1.37, 7.15], [-6.92, 4.37, 7.15], [-4.73, 1.61, 7.28], [-8.59, 2.87, 8.51], [-11.28, 5.75, 8.72], [-2.87, 2.87, 9.02], [-5.91, 5.71, 8.71], [-9.91, 4.57, 10.23], [-1.43, 1.02, 10.23], [-4.31, 4.71, 10.23], [-7.27, 1.16, 10.24], [0.0, 2.86, 11.57], [-5.73, 2.86, 11.57], [-9.68, 1.37, 12.91], [-7.5, 4.36, 12.91], [-3.95, 1.37, 12.91], [-1.78, 4.36, 12.91], [-5.73, 5.73, 14.4], [-8.59, 2.86, 14.4], [0.0, 5.73, 14.4], [-2.86, 2.86, 14.4], [-7.1, 1.78, 15.9], [-10.09, 3.95, 15.9], [-1.37, 1.78, 15.9], [-4.36, 3.95, 15.9], [-8.59, 5.73, 17.23], [-2.86, 5.73, 17.23], [-6.82, 4.23, 18.57], [-4.64, 1.5, 18.57], [-1.09, 4.23, 18.57], [-10.37, 1.5, 18.57], [-2.86, 2.86, 20.07], [-5.73, 5.73, 20.07], [-8.59, 2.86, 20.07], [0.0, 5.73, 20.07], [-4.23, 4.64, 21.56], [-7.22, 1.09, 21.56], [-9.96, 4.64, 21.56], [-1.5, 1.09, 21.56], [-5.76, 2.89, 22.89], [-11.46, 2.87, 22.87], [-3.93, 1.43, 24.17], [-1.78, 4.29, 24.24], [-9.68, 1.35, 24.18], [-7.47, 4.47, 24.22], [-0.2, 0.13, 25.62], [-2.81, 2.79, 25.82], [-5.43, 11.37, 25.69], [-8.61, 2.91, 25.6], [-1.48, 1.59, 27.31], [-4.18, 3.96, 27.32], [-6.98, 1.99, 27.08], [-10.22, 3.83, 27.17], [-8.41, 11.42, 27.41], [-2.87, 0.0, 7.03], [-1.01, 9.85, 7.28], [-10.27, 7.09, 7.15], [-6.92, 10.1, 7.15], [-4.73, 7.34, 7.28], [-8.59, 8.6, 8.51], [-11.28, 0.02, 8.72], [-2.87, 8.59, 9.02], [-5.91, 11.44, 8.71], [-9.91, 10.3, 10.23], [-1.43, 6.74, 10.23], [-4.31, 10.44, 10.23], [-7.27, 6.89, 10.24], [0.0, 8.59, 11.57], [-5.73, 8.59, 11.57], [-9.68, 7.1, 12.91], [-7.5, 10.09, 12.91], [-3.95, 7.1, 12.91], [-1.78, 10.09, 12.91], [-5.73, 11.46, 14.4], [-8.59, 8.59, 14.4], [0.0, 11.46, 14.4], [-2.86, 8.59, 14.4], [-7.1, 7.5, 15.9], [-10.09, 9.68, 15.9], [-1.37, 7.5, 15.9], [-4.36, 9.68, 15.9], [-8.59, 11.46, 17.23], [-2.86, 11.46, 17.23], [-6.82, 9.96, 18.57], [-4.64, 7.22, 18.57], [-1.09, 9.96, 18.57], [-10.37, 7.22, 18.57], [-2.86, 8.59, 20.07], [-5.73, 11.46, 20.07], [-8.59, 8.59, 20.07], [0.0, 11.46, 20.07], [-4.23, 10.37, 21.56], [-7.22, 6.82, 21.56], [-9.96, 10.37, 21.56], [-1.5, 6.82, 21.56], [-5.7, 8.57, 22.88], [-11.45, 8.59, 22.9], [-3.91, 7.16, 24.24], [-1.82, 10.06, 24.17], [-9.74, 7.01, 24.25], [-7.45, 10.09, 24.24], [-0.34, 5.86, 25.76], [-2.89, 8.67, 25.82], [-5.42, 5.57, 25.71], [-8.58, 8.54, 25.62], [-1.48, 7.56, 27.34], [-4.29, 9.76, 27.33], [-7.02, 7.54, 27.22], [-10.15, 9.63, 27.06], [-8.65, 5.7, 27.56], [-2.21, 1.29, 53.48], [-10.49, 0.75, 52.58], [-1.35, 11.29, 51.76], [-3.7, 11.43, 52.32], [-10.3, 2.53, 51.05], [-11.19, 9.5, 51.34], [-2.39, 4.06, 50.73], [-7.49, 0.55, 50.83], [-9.87, 0.12, 50.19], [-2.02, 9.19, 50.61], [-1.02, 0.92, 49.8], [-10.98, 4.51, 48.62], [-4.27, 1.12, 48.7], [-7.74, 10.98, 48.55], [-10.17, 10.44, 47.99], [-9.53, 1.18, 47.93], [-0.63, 7.36, 47.75], [-1.44, 2.99, 47.62], [-2.36, 10.6, 46.51], [-4.74, 0.04, 46.43], [-1.43, 4.73, 46.04], [-9.66, 3.68, 45.32], [-3.84, 2.12, 45.35], [-0.61, 1.07, 44.63], [-3.03, 0.04, 44.23], [-5.41, 0.93, 44.15], [-0.6, 2.82, 43.05], [-1.41, 9.9, 42.92], [-9.64, 10.37, 42.71], [-9.04, 1.13, 42.77], [0.01, 0.57, 42.12], [-3.52, 10.41, 42.01], [-2.49, 1.32, 42.02], [-1.03, 5.04, 40.58], [0.01, 7.41, 40.59], [-9.26, 0.08, 40.49], [-0.21, 10.97, 39.85], [-11.07, 1.72, 39.9], [-7.84, 2.19, 39.69], [-2.92, 3.55, 39.56], [-3.84, 11.16, 38.45], [-0.49, 6.33, 38.37], [-8.64, 11.02, 37.98], [-11.14, 4.24, 37.26], [-11.05, 8.41, 37.29], [-2.1, 1.63, 36.57], [-4.51, 0.6, 36.17], [-6.9, 1.49, 36.09], [-2.16, 3.43, 35.07], [-2.9, 10.46, 34.8], [-11.21, 10.97, 34.6], [-10.59, 1.73, 34.66], [-1.55, 1.18, 34.08], [-10.75, 5.27, 33.93], [-4.03, 1.9, 33.99], [-8.23, 11.46, 32.98], [-1.45, 8.75, 31.7], [-10.79, 0.61, 32.38], [-1.75, 0.2, 31.74], [-1.12, 2.42, 31.98], [-9.59, 2.7, 31.21], [-10.37, 9.64, 31.43], [-5.63, 0.72, 30.29], [-7.93, 0.92, 30.95], [-10.24, 0.1, 30.05], [-1.47, 4.85, 29.31], [-7.93, 7.02, 53.48], [-4.76, 6.48, 52.58], [-7.08, 5.56, 51.76], [-9.42, 5.71, 52.32], [-4.57, 8.26, 51.05], [-5.46, 3.77, 51.34], [-8.12, 9.79, 50.73], [-1.76, 6.28, 50.83], [-4.14, 5.85, 50.19], [-7.75, 3.46, 50.61], [-6.75, 6.65, 49.8], [-5.25, 10.24, 48.62], [-10.0, 6.85, 48.7], [-2.01, 5.25, 48.55], [-4.44, 4.71, 47.99], [-3.8, 6.91, 47.93], [-6.36, 1.63, 47.75], [-7.16, 8.72, 47.62], [-8.08, 4.87, 46.51], [-10.47, 5.77, 46.43], [-7.16, 10.46, 46.04], [-3.93, 9.41, 45.32], [-9.57, 7.85, 45.35], [-6.34, 6.8, 44.63], [-8.76, 5.76, 44.23], [-11.14, 6.66, 44.15], [-6.33, 8.54, 43.05], [-7.14, 4.17, 42.92], [-3.91, 4.64, 42.71], [-3.31, 6.86, 42.77], [-5.72, 6.29, 42.12], [-9.25, 4.68, 42.01], [-8.22, 7.05, 42.02], [-6.76, 10.77, 40.58], [-5.72, 1.68, 40.59], [-3.53, 5.8, 40.49], [-5.94, 5.24, 39.85], [-5.34, 7.45, 39.9], [-2.11, 7.92, 39.69], [-8.65, 9.28, 39.56], [-9.57, 5.43, 38.45], [-6.22, 0.6, 38.37], [-2.91, 5.29, 37.98], [-5.41, 9.97, 37.26], [-5.32, 2.68, 37.29], [-7.82, 7.36, 36.57], [-10.24, 6.33, 36.17], [-1.17, 7.22, 36.09], [-7.88, 9.16, 35.07], [-8.64, 4.74, 34.8], [-5.49, 5.23, 34.57], [-4.84, 7.44, 34.65], [-7.28, 6.9, 34.09], [-5.01, 11.0, 33.92], [-9.76, 7.64, 34.0], [-2.56, 5.63, 32.85], [-7.18, 3.1, 31.79], [-5.07, 6.35, 32.36], [-7.5, 5.96, 31.72], [-6.85, 8.16, 32.03], [-3.86, 8.42, 31.18], [-4.7, 3.94, 31.4], [-11.34, 6.13, 30.39], [-2.25, 6.6, 30.83], [-4.56, 5.84, 29.98], [-7.01, 10.44, 29.63]], "largest_force_eV_per_A": 0.056}, "notes_on_the_results": {"warnings": ["Hg₂GeSe₄'s bare levels, and so the dipole, are those of its partly filled plane, and may be far from a real surface's. So may the line-up, where the crystals hardly bond.", "Alone, the slab of V₂Se₉ has states deep in its gap, as a face that isn't fully reconstructed does. Its bare levels, the dipole and the work may therefore be far from a real surface's, and so may the line-up where the crystals hardly bond.", "The joined cell has next to no gap in r²SCAN, so the offsets depend on how the states there are filled.", "In the joined cell, through much of the slab of V₂Se₉, some distances between neighbours have changed by about 0.4 Å beyond any strain, so it may no longer have the structure that is named."]}, "run_times": ["structure search with the learned potential PET-MAD and D3 (244 atoms): 672 s on 16 vCPUs (AMD EPYC).", "r²SCAN+rVV10 potentials and edges of a bulk crystal in our DFT code, 2 runs (7 to 22 atoms): 12 to 25 s each on 16 vCPUs (AMD EPYC, Intel Xeon).", "HSE06 band edges of a bulk crystal in our DFT code (7 atoms): 19 s on 16 vCPUs (AMD EPYC).", "HSE06 band edges of a bulk crystal in our DFT code (22 atoms): 12 s on 60 vCPUs (AMD EPYC).", "r²SCAN+rVV10 relaxation of a slab in our DFT code (244 atoms): 2,013 s on 60 vCPUs (Intel Xeon).", "r²SCAN+rVV10 single point of a slab in our DFT code (244 atoms): 359 s on 60 vCPUs (Intel Xeon).", "r²SCAN+rVV10 relaxation of a slab in our DFT code, 2 runs (112 to 132 atoms): 439 to 761 s each on 16 vCPUs (AMD EPYC, Intel Xeon).", "r²SCAN+rVV10 single point of a slab in our DFT code, 2 runs (112 to 132 atoms): 130 to 174 s each on 16 vCPUs (Intel Xeon).", "r²SCAN+rVV10 relaxation of a slab in our DFT code, with no result as it stopped with an error, 2 runs: 656 to 671 s each on 16 vCPUs (Intel Xeon).", "r²SCAN+rVV10 single point of a slab in our DFT code, with no result as it stopped with an error, 2 runs: 392 to 589 s each on 16 vCPUs (AMD EPYC)."]}